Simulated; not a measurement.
{"material": "Fm-3m Pd(110) on Fddd Sc₂Se₃(001)", "family": "metals on semiconductors and insulators", "design": {"substrate": "Sc2Se3", "film": "Pd", "fit": 1}, "method": "One abrupt interface between two stoichiometric slabs in vacuum, at 0 K, with the film strained to the substrate. Indices are on the axes of each space group's standard setting. Each crystal was relaxed beforehand in r²SCAN+rVV10 in VASP. The learned potential PET-MAD ranked its faces and endings, and with D3 chose the arrangement, and but for magnetic metals and some other magnets set the film's thinning and inner displacements and each slab's far face, which DFT holds as they are. r²SCAN+rVV10 in our DFT code (PAW, 480 eV, dipole correction) relaxed up to 6 Å on each side of the interface, and the same atoms of each slab alone, for up to three pairs of endings. The values are those of the pair with the highest work of separation less the cost of its two cuts, which is the potential's less what the bare slabs gain in DFT. Band edges are those of the unstrained bulk crystals in HSE06, plus any spin–orbit shift from r²SCAN in VASP, lined up by the atoms' potentials in each slab's middle, and followed to the interface along any field there.", "check_against_measurements": {"summary": "The barriers were compared with published measurements on 249 pairs, whatever face was measured and with a pair's two barriers related by its measured gap, and were 0.45 eV off for electrons and 0.53 for holes (root mean square), with the largest misses on wide gaps. Their differences between two substrates under one metal beat predicting none, though for electrons only narrowly without the gaps of over 5 eV, but those between two metals on one substrate didn't: they were 0.44 eV off against 0.38, though 70% of those measured at 0.2 eV or more had the right sign. The works were compared with those of 62 pairs, mostly from liquid drops on ceramics or glass and then raised by 28% (the median by which the solid metals' calculated surface energies exceed their liquids' measured surface tensions), and were 0.76 J/m² too high on average, most of all on nitrides, SiC and diamond, and their differences were worse than predicting none (1.04 against 0.54 J/m²). The dipole is unchecked. Where two metals' barriers were calculated to differ by 0.65 eV or more, the measured difference was typically a third of that, so a ranking of metals is the calculation's, and may not hold in real contacts. The 25 electron barriers that were calculated at 0.6 eV or less, with 1.5 eV or more for holes, were 0.5 eV too low on average. About a fifth of the library was added after this comparison: most of its magnets, ordered alloys and semimetals, every crystal of over 24 atoms, and those with Pr, Nd or a noble gas. Eleven electron barriers with those metals, seven of them Cr's, were then 0.77 eV off, or 0.43 without Cr on BN, which was 2.2 eV too low. Three more were stopped unfinished.", "properties": {"electron barrier": {"bar": "missed, with an error in a change of substrate of 0.63 eV, against a bar of 0.40 and 1.31 for predicting no change", "least_change_taken_as_resolved": "0.65 eV"}, "hole barrier": {"bar": "missed, with an error in a change of substrate of 0.80 eV, against a bar of 0.40 and 1.71 for predicting no change", "least_change_taken_as_resolved": "0.8 eV"}}, "failed": {"a barrier's change between two metals on one substrate": "an error of 0.44 eV, against a bar of 0.40 and 0.38 for predicting no change", "work of separation": "an error in a change of 1.04 J/m², against a bar of 0.45 and 0.54 for predicting no change"}}, "known_limit": "Against measurements of liquid metals on crystals with a gap, this method's works of separation did worse than predicting no change. They are those of ideal, clean faces, and can be many times the measured ones, above all on diamond, SiC and nitrides. Our DFT code often warns that a k-mesh, which is shifted off Γ, lacks the crystal's symmetry. For 107 bulk crystals with that warning, the HSE06 gaps were within 0.1 eV of VASP's. Its effect on the slabs is untested.", "warnings": ["Nothing tests how far the two crystals would react in time, or whether this interface could be grown. Other faces, endings or oxygen contents can give very different values."], "substrate": {"formula": "Sc2Se3", "space_group": "Fddd", "lattice_lengths_A": [7.689, 10.84, 23.003], "face": "(001)", "cells_in_the_ending": 1, "outer_planes_before_relaxing": "ScSe₂, Sc₂Se₂ at 1.9 Å", "on_the_relaxed_bare_face": "each element's outermost atom lies at a depth of 0.0 Å for Se and 0.3 Å for Sc", "hse06_gap_eV": 1.25, "r2scan_rvv10_gap_without_spin_orbit_coupling_eV": 0.9, "spin_orbit_coupling_included": true, "bare_ionisation_energy_eV": 5.45, "bare_electron_affinity_eV": 4.2}, "film": {"formula": "Pd", "space_group": "Fm-3m", "lattice_lengths_A": [3.897, 3.897, 3.897], "face": "(110)", "cells_in_the_ending": 1, "outer_planes_before_relaxing": "Pd, Pd at 1.4 Å, Pd at 2.8 Å", "note": "The lattice lengths are the unstrained crystal's, and the bare levels the strained film's.", "bare_work_function_eV": 4.95}, "fit": "4 cells of Pd(110) on 1 of Sc₂Se₃(001), with [1-11] along [110], in 41.7 Å² and 76 atoms; the film is strained by −1.4% and −1.7% in the plane and +2.0% along its normal", "values": {"electron_barrier_eV": 0.43, "hole_barrier_eV": 0.82, "work_of_separation_J_per_m2": 2.11, "shortest_distance_across_A": 2.56, "interface_dipole_eV": 0.31}, "standard_errors": {}, "definitions": {"electron_barrier_eV": "The substrate's conduction edge less the Fermi level.", "hole_barrier_eV": "The Fermi level less the substrate's valence edge.", "work_of_separation_J_per_m2": "The energy to part the interface into two relaxed slabs, with the film still strained.", "shortest_distance_across_A": "The shortest distance between an atom of the substrate and one of the film.", "interface_dipole_eV": "How far joining raises the film's levels against the substrate's, from where a common vacuum level puts them."}, "search": ["the learned potential PET-MAD, with D3's dispersion, relaxed 32 placings, and has a work of separation of 2.28 J/m² for this one", "Sc₂Se₃ ends, before relaxing and in one cell of its face, in ScSe₂, Sc₂Se₂ at 1.9 Å"], "other_endings": [], "bonding": "shortest distance across 2.56 Å (Pd–Se, the film's atom first); contacts within 1.17 times their covalent radii and 0.7 Å of both atoms' shortest: Pd–Se 24.0 per nm² at 2.56–2.69 Å, Pd–Sc 12.0 per nm² at 2.72–2.74 Å", "structure": {"cell_A": [[6.645, 0.0, 0.0], [2.197, 6.271, 0.0], [0.0, 0.0, 48.0]], "symbols": "Sc Se Se Sc Se Se Sc Se Se Sc Sc Se Se Sc Se Se Sc Se Se Sc Sc Se Se Sc Se Se Sc Se Se Sc Sc Se Se Sc Se Se Sc Se Se Sc Pd Pd Pd Pd Pd Pd Pd Pd Pd Pd Pd Pd Pd Pd Pd Pd Pd Pd Pd Pd Pd Pd Pd Pd Pd Pd Pd Pd Pd Pd Pd Pd Pd Pd Pd Pd", "substrate_atoms": 40, "positions_from_the_learned_potential_A": [[4.42, 3.14, 7.66], [6.49, 4.61, 7.29], [2.34, 1.65, 7.29], [7.74, 3.14, 9.15], [5.55, 1.52, 9.3], [3.29, 4.76, 9.3], [3.32, 0.01, 9.16], [2.23, 1.61, 11.11], [6.62, 4.67, 11.11], [4.42, 3.14, 11.2], [7.74, 3.14, 13.06], [3.31, 4.67, 13.08], [5.53, 1.6, 13.08], [6.64, 0.0, 14.94], [6.64, 4.69, 14.97], [2.2, 1.58, 14.97], [4.42, 3.14, 14.99], [5.57, 1.55, 16.85], [3.28, 4.72, 16.85], [7.74, 3.14, 16.88], [0.0, 0.0, 18.81], [2.18, 1.58, 18.83], [6.66, 4.69, 18.83], [3.32, 0.0, 20.69], [3.3, 4.72, 20.72], [5.54, 1.55, 20.72], [1.1, 3.14, 20.74], [6.63, 4.74, 22.6], [2.21, 1.53, 22.6], [8.84, 6.27, 22.63], [5.52, 6.27, 24.53], [5.53, 1.54, 24.59], [3.31, 4.73, 24.59], [4.42, 3.14, 26.44], [2.21, 1.59, 26.36], [6.63, 4.67, 26.36], [2.2, 6.27, 26.48], [3.25, 4.65, 28.39], [5.59, 1.62, 28.38], [5.52, 6.27, 28.2], [1.12, 0.78, 40.71], [3.32, 4.71, 39.4], [1.12, 0.79, 37.97], [3.32, 4.71, 36.57], [1.11, 0.78, 35.19], [3.32, 4.71, 33.79], [1.12, 0.8, 32.4], [3.33, 4.72, 31.04], [1.11, 0.83, 29.53], [7.75, 5.49, 40.71], [1.11, 3.14, 39.4], [7.75, 5.49, 37.97], [1.1, 3.14, 36.57], [7.74, 5.49, 35.19], [1.11, 3.14, 33.8], [7.73, 5.48, 32.4], [1.11, 3.14, 30.96], [7.75, 5.45, 29.54], [5.54, 3.92, 40.71], [5.54, 1.57, 39.4], [5.54, 3.92, 37.97], [5.54, 1.57, 36.57], [5.53, 3.92, 35.19], [5.54, 1.57, 33.79], [5.54, 3.93, 32.4], [5.53, 1.56, 31.05], [5.57, 3.91, 29.54], [3.33, 2.35, 40.71], [3.33, 0.0, 39.4], [3.33, 2.36, 37.97], [3.33, 0.0, 36.57], [3.32, 2.35, 35.19], [3.33, 0.0, 33.79], [3.31, 2.35, 32.4], [3.33, 0.0, 30.94], [3.29, 2.36, 29.54]], "relaxed_positions_A": [[4.42, 3.14, 7.66], [6.49, 4.61, 7.29], [2.34, 1.65, 7.29], [7.74, 3.14, 9.15], [5.55, 1.52, 9.3], [3.29, 4.76, 9.3], [3.32, 0.01, 9.16], [2.23, 1.61, 11.11], [6.62, 4.67, 11.11], [4.42, 3.14, 11.2], [7.74, 3.14, 13.06], [3.31, 4.67, 13.08], [5.53, 1.6, 13.08], [6.64, 0.0, 14.94], [6.64, 4.69, 14.97], [2.2, 1.58, 14.97], [4.42, 3.14, 14.99], [5.57, 1.55, 16.85], [3.28, 4.72, 16.85], [7.74, 3.14, 16.88], [0.0, 0.0, 18.81], [2.18, 1.58, 18.83], [6.66, 4.69, 18.83], [3.32, 0.0, 20.69], [3.3, 4.72, 20.72], [5.54, 1.55, 20.72], [1.1, 3.14, 20.74], [6.63, 4.74, 22.6], [2.21, 1.53, 22.6], [8.84, 6.27, 22.63], [5.52, 6.27, 24.52], [5.54, 1.54, 24.58], [3.31, 4.73, 24.58], [4.42, 3.13, 26.42], [2.21, 1.59, 26.36], [6.63, 4.68, 26.36], [2.2, 6.27, 26.46], [3.26, 4.65, 28.41], [5.59, 1.62, 28.41], [5.52, 6.27, 28.22], [1.11, 0.78, 40.75], [3.32, 4.71, 39.44], [1.11, 0.79, 38.01], [3.31, 4.7, 36.61], [1.11, 0.78, 35.24], [3.32, 4.71, 33.83], [1.12, 0.8, 32.43], [3.32, 4.71, 31.1], [1.1, 0.82, 29.55], [7.75, 5.49, 40.75], [1.11, 3.14, 39.44], [7.75, 5.49, 38.01], [1.1, 3.14, 36.61], [7.74, 5.49, 35.24], [1.1, 3.14, 33.82], [7.73, 5.48, 32.43], [1.1, 3.14, 30.97], [7.75, 5.46, 29.55], [5.54, 3.92, 40.75], [5.54, 1.57, 39.44], [5.54, 3.92, 38.01], [5.54, 1.57, 36.61], [5.53, 3.92, 35.24], [5.54, 1.57, 33.83], [5.55, 3.93, 32.43], [5.53, 1.56, 31.1], [5.56, 3.91, 29.56], [3.33, 2.35, 40.75], [3.33, 0.0, 39.44], [3.32, 2.36, 38.01], [3.33, 0.0, 36.61], [3.32, 2.35, 35.24], [3.33, 0.0, 33.82], [3.31, 2.35, 32.43], [3.33, 0.0, 30.96], [3.29, 2.36, 29.56]], "largest_force_eV_per_A": 0.024}, "run_times": ["structure search with the learned potential PET-MAD and D3 (76 atoms): 141 s on 16 vCPUs (AMD EPYC).", "r²SCAN+rVV10 potentials and edges of a bulk crystal in our DFT code (20 atoms): 9 s on 16 vCPUs (AMD EPYC).", "HSE06 band edges of a bulk crystal in our DFT code (20 atoms): 35 s on 60 vCPUs (AMD EPYC).", "r²SCAN+rVV10 relaxation of a slab in our DFT code, 3 runs (36 to 76 atoms): 47 to 219 s each on 16 vCPUs (AMD EPYC, Intel Xeon).", "r²SCAN+rVV10 single point of a slab in our DFT code, 3 runs (36 to 76 atoms): 53 to 234 s each on 16 vCPUs (AMD EPYC, Intel Xeon)."]}